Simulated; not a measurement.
{"subject": "a clean grain boundary", "material": "RuAl (CsCl type)", "boundary": "Σ3 (111)[1-10] symmetric tilt boundary", "method": "Plane-wave PAW DFT in our DFT code, at 0 K, without vibrations or spin–orbit coupling. The cell is a periodic bicrystal of 28 atoms, with two equivalent boundaries about 12 Å apart. r²SCAN relaxed its atoms (to 0.01 eV/Å, from a shaken start in place of the program's test for saddles) and its third vector, with the other two held at r²SCAN's bulk lattice. The boundary's energy is the bicrystal's excess over the perfect crystal, on the same k-points in the plane. The work of separation is the energy to part one boundary into two faces in 4 times its repeat, so it has no plastic work and no larger reconstruction. The faces are as the cut leaves them, and may keep part of the boundary. They may also be rough, or rebuild within that repeat as they relax. r²SCAN relaxed the faces on a coarser mesh, and their energy is on one as fine as the bicrystal's. The values in PBEsol and RPBE are single points on r²SCAN's structures, scaled evenly to each method's own bulk volume. The bicrystal's mesh has 200 k-points, a Gaussian smearing of 0.15 eV is extrapolated to none, and the smooth cutoff's middle is 450 eV in r²SCAN, 450 eV in PBEsol and 450 eV in RPBE. The search for lower electronic states was on for these energies.", "search": "Potentials only proposed the structures. 1,140 trials, many with annealing, varied the grains' slide and the boundary's number of atoms, in repeats of up to 6 coincidence cells, at the crystal's own composition. Most ran on the learned potential NEP89, and the learned potential PET-MAD ranked the best. The first two searches, which were independent, ended on the same energy. r²SCAN relaxed 5 candidates, and this is the lowest that ended soundly, or the simplest within 0.003 J/m² plus 0.7% of it. The cut is the weakest that the potential found in 388 trials, in the boundary's own repeat and a larger one. It tried flat and wavy cuts, and others from annealing which side each atom goes to, on a fitted count of broken bonds.", "lab_check": "Our energies of conducting compounds' boundaries have no lab check, as we found no usable measurement.", "our_tests": "These are of samples from all our crystals. Of 62 boundaries searched again, about three times as long and from other seeds, 4 fell by 3 to 5% in energy and no other by over 1%. In 30, grains 1.7 times as thick changed the energy by 1.3% on average (at most 6.5%), and the excess volume by 0.03 Å (10% of its mean). Relaxing 13 again, with no symmetry and the program's own tolerances and test for saddles, left 12 within 0.5%, while one grain of the other transformed. On six, VASP's r²SCAN was within 3% of our DFT code's in the work of separation, and in the energy within 4%, or 0.003 J/m² for a twin of 0.02.", "doubts": ["Its work of separation is an upper bound, as a larger repeat or a further search may find a weaker cut."], "geometry": {"relation": "The upper grain is the lower one turned by 180° about the boundary's normal.", "disorientation_deg": 60, "lower_grain's_directions": {"x": "[1-10]", "y": "[11-2]"}, "r²SCAN_lattice_constants_A": [2.983, 2.983, 2.983], "in_series": ["symmetric tilt about [1-10], at 109.5° (the tilt angle, which is 0° on (001))", "symmetric tilt about [11-2], at 180° (the tilt angle, which is 0° on (1-10))", "twist on (111), at 60° (the twist angle)", "the misorientation of the (111) twin, on other planes through [1-10], at 0° (the plane's inclination to (111))"]}, "boundary_energy_J_m2": {"r²SCAN": 1.557, "PBEsol": 1.539, "RPBE": 1.362}, "work_of_separation_J_m2": {"r²SCAN": 4.27, "PBEsol": 4.5, "RPBE": 3.63}, "agreement": "The methods agree on the sign of the boundary's energy, and span 13% of r²SCAN's value. The methods agree on the sign of the work of separation, and span 20% of r²SCAN's value.", "r²SCAN_plain_faces": {"about": "r²SCAN relaxed the perfect crystal's slab, 14 Å thick or more and in its smallest repeat, at the flat cut on this plane that the potential found weakest. Where the grains' planes differ, it's the mean of their two slabs. The work to those faces is the work of that cleaving less the boundary's energy.", "work_of_cleaving_the_perfect_crystal_J_m2": 5.93, "work_of_separation_to_those_faces_J_m2": 4.38}, "r²SCAN_form": {"about": "A bond joins unlike atoms within 3.23 Å, so any between like atoms go uncounted. An atom is disturbed if its nearest shells, of twelve or more atoms, lie, as a root mean square, over a tenth of the shortest bond from their places in either grain. A hole's radius is the distance from its middle to the nearest nucleus. Counts are for one boundary.", "excess_volume_A3_per_A2": 0.43, "repeat_in_coincidence_cells": 1, "repeat's_area_A2": 15.4, "the_boundary's_plane_is": "a mirror", "disturbed_atoms_per_nm2": 32.4, "net_bonds_missing_per_nm2": 13.0, "bonds_cut_in_separation_per_nm2": 35.7, "shortest_distances_A": {"bicrystal": {"Al–Al": 2.92, "Al–Ru": 2.49, "Ru–Ru": 2.32}, "bulk": {"Al–Al": 2.98, "Al–Ru": 2.58, "Ru–Ru": 2.98}}, "roomiest_hole's_radius_A": {"bicrystal": 2.08, "bulk": 1.67}}, "r²SCAN_sites": {"about": "The 5 most disturbed of the boundary's unlike sites, and then the bulk's.", "columns": ["element", "height_over_the_boundary_A", "in_each_repeat", "bonds", "shortest_bond_A", "mean_bond_A", "voronoi_volume_A3", "bader_charge_e"], "rows": [["Al", 0.0, 1, 8, 2.61, 2.67, 15.8, 1.95], ["Ru", 1.16, 2, 7, 2.56, 2.63, 13.6, -1.83], ["Al", 1.96, 2, 7, 2.52, 2.54, 14.4, 2.08], ["Ru", 2.61, 2, 8, 2.52, 2.63, 13.5, -1.9], ["Al", 3.75, 2, 8, 2.49, 2.6, 13.4, 2.09], ["Ru", "bulk", null, 8, 2.58, 2.58, 13.3, -2.12], ["Al", "bulk", null, 8, 2.58, 2.58, 13.3, 2.12]]}, "r²SCAN_other_forms": [{"repeat_in_coincidence_cells": 1, "boundary_energy_J_m2": 1.657, "excess_volume_A3_per_A2": 0.18}, {"repeat_in_coincidence_cells": 5, "boundary_energy_J_m2": 1.67, "excess_volume_A3_per_A2": 0.31}], "r²SCAN_structure": {"about": "The relaxed bicrystal, in Cartesian Å. One boundary lies at z = 12.48, and the other at about 0.", "cell": [[4.219, 0.0, 0.0], [2.109, 3.653, 0.0], [0.0, 0.0, 24.968]], "atoms": ["Al 4.22 1.22 0.00", "Ru 2.11 0.00 1.16", "Al 2.11 2.44 1.96", "Ru 4.22 1.22 2.61", "Al 2.11 0.00 3.75", "Ru 2.11 2.44 4.49", "Al 4.22 1.22 5.36", "Ru 2.11 0.00 6.24", "Al 2.11 2.44 7.12", "Ru 4.22 1.22 8.00", "Al 2.11 0.00 8.73", "Ru 2.11 2.44 9.88", "Al 4.22 1.22 10.53", "Ru 2.11 0.00 11.32", "Al 2.11 2.44 12.48", "Ru 2.11 0.00 13.64", "Al 4.22 1.22 14.44", "Ru 2.11 2.44 15.09", "Al 2.11 0.00 16.24", "Ru 4.22 1.22 16.97", "Al 2.11 2.44 17.85", "Ru 2.11 0.00 18.73", "Al 4.22 1.22 19.60", "Ru 2.11 2.44 20.48", "Al 2.11 0.00 21.21", "Ru 4.22 1.22 22.36", "Al 2.11 2.44 23.01", "Ru 2.11 0.00 23.81"]}, "notes_on_the_results": {"doubts": ["In r²SCAN the cleaved cell is spin-polarised."]}, "run_times": ["search for the boundary's low forms, on the learned potential NEP89 (in LAMMPS) and the learned potential PET-MAD, 2 runs: 401 to 533 s each on 16 vCPUs (AMD EPYC).", "r²SCAN relaxation of the bulk, in our DFT code (2 atoms): 21 s on 16 vCPUs (AMD EPYC).", "r²SCAN relaxation of one form of the boundary, with single points of it and of the perfect crystal, in our DFT code, 2 runs (28 atoms): 39 to 46 s each on 8 vCPUs (AMD EPYC).", "r²SCAN relaxation of one form of the boundary, with single points of it and of the perfect crystal, in our DFT code (148 atoms): 145 s on 32 vCPUs (AMD EPYC).", "r²SCAN relaxation of one form of the boundary, with single points of it and of the perfect crystal, in our DFT code, 2 runs (60 to 120 atoms): 118 to 331 s each on 16 vCPUs (AMD EPYC).", "choice of the supercell (112 atoms): 1 s on 16 vCPUs (AMD EPYC).", "r²SCAN relaxation of the boundary's supercell, in our DFT code, 2 runs (112 atoms): 11 to 42 s each on 16 vCPUs (AMD EPYC).", "search for the weakest cut, on the learned potential PET-MAD, 2 runs (28 to 112 atoms): 25 to 70 s each on 16 vCPUs (AMD EPYC, Intel Xeon).", "r²SCAN relaxation and single point of the cleaved cell, in our DFT code (28 atoms): 295 s on 16 vCPUs (AMD EPYC).", "r²SCAN single points of the bicrystal and the perfect crystal, in our DFT code, 2 runs (28 atoms): 98 to 104 s each on 16 vCPUs (AMD EPYC).", "search for the weakest cut, by annealing on broken bonds and then on the learned potential PET-MAD, 2 runs (28 to 112 atoms): 50 to 147 s each on 16 vCPUs (AMD EPYC, Intel Xeon).", "r²SCAN relaxation and single point of the cleaved cell, in our DFT code (112 atoms): 121 s on one H100.", "PBEsol relaxation of the bulk, in our DFT code (2 atoms): 11 s on 16 vCPUs (AMD EPYC).", "PBEsol single points of the bicrystal and the perfect crystal, in our DFT code (28 atoms): 58 s on 8 vCPUs (AMD EPYC).", "PBEsol single point of the cleaved cell, in our DFT code (112 atoms): 21 s on one H100.", "RPBE relaxation of the bulk, in our DFT code (2 atoms): 16 s on 16 vCPUs (AMD EPYC).", "RPBE single points of the bicrystal and the perfect crystal, in our DFT code (28 atoms): 57 s on 8 vCPUs (AMD EPYC).", "RPBE single point of the cleaved cell, in our DFT code (112 atoms): 27 s on one H100.", "r²SCAN single points of the bicrystal and the perfect crystal, in our DFT code (148 atoms): 334 s on 32 vCPUs (AMD EPYC).", "search for the perfect crystal's weakest flat cut, on the learned potential PET-MAD (18 atoms): 26 s on 8 vCPUs (AMD EPYC).", "r²SCAN relaxation and single point of the cleaved cell, in our DFT code (18 atoms): 312 s on 8 vCPUs (Intel Xeon)."]}